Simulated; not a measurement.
{"solid": "HfO2", "about": "A crystal that was calculated as a possible film or rival in conductors' atomic layer deposition. It may be unstable, or no solid at these temperatures. It was relaxed from 2 structures of databases, of which the lowest goes on, with no shaking. No other forms were searched, so this needn't be the lowest or the usual one.", "method": "Plane-wave PAW DFT, with no Hubbard U or spin–orbit coupling. rev-vdW-DF2 made the structures, and the other functionals are single points on those. Each energy had a search for lower electronic states, and is extrapolated to no smearing. optB88-vdW is close kin to rev-vdW-DF2, so their agreement shows little, and RPBE has no dispersion, which leaves layered and molecular crystals strained or unbound. Every functional's thermal terms come from rev-vdW-DF2's harmonic phonons (by phonopy), at a fixed volume, with no electronic, magnetic or configurational entropy. Melting, sublimation and other changes of phase are ignored.", "lab_check": "This sort of solid hasn't been checked against measurements here.", "formation_in_eV_an_atom": {"from": "solid Hf and O₂ as an ideal gas at 1 bar", "static_energy": {"rev-vdW-DF2": -3.659, "r²SCAN+rVV10": -3.866, "optB88-vdW": -3.767, "RPBE": -3.256}, "agreement_on_that": "The methods agree on the sign, and range over 0.61 eV an atom, or 17% of their mean.", "enthalpy_at_298_K": {"rev-vdW-DF2": -3.648, "r²SCAN+rVV10": -3.855, "optB88-vdW": -3.756, "RPBE": -3.245}, "free_energy_at_200_°C": {"rev-vdW-DF2": -3.338, "r²SCAN+rVV10": -3.544, "optB88-vdW": -3.445, "RPBE": -2.935}, "free_energy_at_300_°C": {"rev-vdW-DF2": -3.274, "r²SCAN+rVV10": -3.48, "optB88-vdW": -3.381, "RPBE": -2.871}, "free_energy_at_400_°C": {"rev-vdW-DF2": -3.21, "r²SCAN+rVV10": -3.417, "optB88-vdW": -3.318, "RPBE": -2.807}}, "in_rev-vdW-DF2": {"space_group": "P2_1/c (14)", "volume_in_Å³_an_atom": 11.62, "shortest_distances_in_Å": {"Hf–Hf": 3.326, "Hf–O": 2.049, "O–O": 2.543}, "structure": {"cell": {"a_Å": 5.123, "b_Å": 5.204, "c_Å": 5.303, "alpha": 90.0, "beta": 99.414, "gamma": 90.0}, "fractional_positions": "Hf 0.2767 0.4578 0.7083; Hf 0.7233 0.9578 0.7917; Hf 0.7233 0.5422 0.2917; Hf 0.2767 0.0422 0.2083; O 0.4469 0.7418 0.9795; O 0.5531 0.2418 0.5205; O 0.5531 0.2582 0.0205; O 0.4469 0.7582 0.4795; O 0.0718 0.3373 0.3409; O 0.9282 0.8373 0.1591; O 0.9282 0.6627 0.6591; O 0.0718 0.1627 0.8409"}, "other_forms": [{"space_group": "Pbca (61)", "higher_by_eV_an_atom": 0.01}], "phonons": {"atoms_in_the_supercell": 48, "highest_in_cm⁻¹_with_no_LO–TO_splitting": 794, "zero_point_energy_in_eV_an_atom": 0.066, "entropy_at_298_K_in_J/K_a_mole_of_formula_units": 58.9}}, "Kohn–Sham_gap_in_eV_on_the_k-mesh,_which_can_miss_the_band_edges_or_a_crossing": {"rev-vdW-DF2": 4.02, "r²SCAN+rVV10": 4.55, "optB88-vdW": 4.06, "RPBE": 4.16}, "run_times": ["rev-vdW-DF2 relaxation of a crystal, 2 runs (12 to 24 atoms): 27 to 38 s each on 16 vCPUs (Intel Xeon).", "rev-vdW-DF2 single point, with a search for lower electronic states, 2 runs (12 to 24 atoms): 29 to 57 s each on 16 vCPUs (Intel Xeon).", "r²SCAN+rVV10 single point, with a search for lower electronic states (12 atoms): 19 s on 16 vCPUs (AMD EPYC).", "optB88-vdW single point, with a search for lower electronic states (12 atoms): 25 s on 16 vCPUs (AMD EPYC).", "RPBE single point, with a search for lower electronic states (12 atoms): 20 s on 16 vCPUs (Intel Xeon).", "rev-vdW-DF2 forces for phonopy's finite displacements, in the DFT code (48 atoms): 359 s on 16 vCPUs (Intel Xeon)."]}